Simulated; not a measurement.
{"formula": "Ba3InCmS6", "space_group": "R-3c", "property": "effective masses", "method": {"name": "r²SCAN+rVV10 without spin–orbit coupling or phonons, as the bare bands' conductivity masses, averaged over each edge's carriers at 300 K", "program": "The DFT code and BoltzTraP2 26.3.1", "known_error": "We have no test on magnets or on f bands, whose masses depend strongly on the functional."}, "notes": ["A carrier's mass is the harmonic mean over directions.", "The distance to the next band is the least at one k-point, among the states within 0.1 eV of the edge.", "The moments are held in their order, which a real crystal may have lost at 300 K. Another order, even of nearly the same energy, can halve or double a heavy mass.", "In reality an actinide's 5f bands are much changed by spin–orbit coupling and by correlation, which are left out, so the figures for any edge that is made of them are only a rough guide.", "Coordinates of k are in the reciprocal axes of the conventional cell.", "The remaining notes are on the crystal's structure and ground state.", "Nearly all the compounds of Cm from which the hull is built are copies of like elements' compounds, so a missing competing phase is likelier than usual.", "The gap in r²SCAN+rVV10 is typically 20 to 30% too narrow, by our tests.", "r²SCAN+rVV10 can choose the wrong magnetic order, or give one to a crystal that really has none."], "caution": "The crystal's structure or ground state is in some doubt; see the notes after the results.", "values": {"electron_mass_mₑ": 0.83, "electron_masses_by_direction_mₑ": {"in the ab plane": 1.1, "along c": 0.56}, "electron_density_of_states_mass_mₑ": 0.79, "effective_density_of_conduction_states_at_300_K_per_cm3": 1.8e+19, "conduction_bottom_at": "Γ", "distance_to_the_next_conduction_band_of_its_spin_eV": 0.1, "hole_mass_mₑ": 2.6, "hole_masses_by_direction_mₑ": {"in the ab plane": 3.1, "along c": 1.9}, "hole_density_of_states_mass_mₑ": 3.7, "effective_density_of_valence_states_at_300_K_per_cm3": 1.8e+20, "valence_top_at": "near k = (0.04, 0, 0.73)", "distance_to_the_next_valence_band_of_its_spin_eV": 0.02}, "structure": {"cell": {"a": 12.116, "c": 13.904}, "sites": [["Ba", "18e", 0.3802, 0, 0.25], ["In", "6b", 0, 0, 0], ["Cm", "6a", 0, 0, 0.25], ["S", "36f", 0.0274, 0.1848, 0.3846]], "relaxed_in": "r²SCAN+rVV10", "starting_structure": "a guess, made by putting other elements into another crystal's structure, with its cell estimated from like compounds, by learned potentials and a fit to DFT's volumes"}, "ground_state": {"method": "r²SCAN+rVV10", "program": "dft", "energy_above_hull_meV_per_atom": 0, "magnetic_order": "antiferromagnetic", "kind_of_order_is_decided_in_this_method": false}, "notes_on_the_results": {"notes": ["The remaining notes are on the crystal's structure and ground state.", "The magnetic order is undecided, since the lowest states are too close to rank with confidence."]}, "run_times": {"this_property": ["r²SCAN+rVV10 single point with band energies, 7 runs (22 atoms, 80 k-points, spin-polarised): from 57 s (bands at 16 k-points) to 11 min (bands at 320 k-points) on 16 vCPUs (Intel Xeon), summing to 40 min.", "BoltzTraP2, band interpolation and Boltzmann transport (22 atoms, 28 bands, 377 irreducible k-points): 10 s on 4 vCPUs (AMD EPYC).", "Together these used 11 vCPU-hours."]}}